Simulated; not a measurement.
{"series": "Selective deposition: each precursor on a layer of IMe [1,3-dimethylimidazol-2-ylidene] on bare Cu(111)", "what_changes": "the precursor", "about": "These values are gathered from the members' own records, and the series may have further members that aren't given here. A pair of members is compared in the methods that have both. The methods disagree on it if two put it in opposite orders, each by more than any stated margin, and it's otherwise too close to tell if one is within that margin. Signs are counted likewise. A percentage is null where the mean size is within the margin. Agreement between methods doesn't show that they're right.", "quantities": [{"quantity": "the whole precursor's adsorption energy on the full layer, in eV", "methods_and_checks": ["Plane-wave PAW DFT on slabs in the DFT code. Learned potentials proposed the structures, r²SCAN+rVV10 converged them, and any other method is a single point on those. Energies have no zero-point terms. Each member has the fastest of its searched reactions, by transition-state theory at 250 °C and 10 Pa, so the sort can change along the series. A product can fall back until its by-product leaves, or until a further step uses it up, which is assumed to take a second. An H atom that splits off an arriving molecule on a metal is assumed not to return. The layer is one packing in a small periodic cell, on an ideal slab, and a missing molecule repeats in every cell. A real layer has a range of gaps, and boundaries and dirt, and can spread aside to make room. A co-reactant can also change it, as by hydrolysing a silane's remaining ligands. So these numbers don't say whether a real film grows. No barrier in a layer has been checked against a measurement. Forty cases on layers were searched again, from another seed and with twice the effort. In r²SCAN+rVV10, 76 bound states moved by 0.06 eV on average (5% of the binding), and three were lower by 0.2 to 0.9 eV. 126 reactions' tops moved by 0.15 eV (13% of their mean distance from the gas's level): 12 were lower by 0.2 to 1.3 eV, and 14 higher by 0.2 to 1.0. So the fastest rate at 250 °C moved over a hundredfold on 17 of 75 faces. Both searches share their potentials and their rules for sites, and can miss the same path. These are calculated steps on ideal slabs, and no forecast of whether or where a film grows, even where the methods agree. A rule that we built on such steps called 22 of 50 published cases of selective deposition rightly (44%), where always saying “no selectivity” gets 25."], "members": [{"member": "Hf(NMe₂)₄ [tetrakis(dimethylamido)hafnium]", "r²SCAN+rVV10": -0.77, "rev-vdW-DF2": -0.61, "optB88-vdW": -0.94}, {"member": "HfCp(NMe₂)₃ [(cyclopentadienyl)tris(dimethylamido)hafnium]", "r²SCAN+rVV10": -0.83, "rev-vdW-DF2": -0.7, "optB88-vdW": -1.02}, {"member": "Ru(EtCp)₂ [bis(ethylcyclopentadienyl)ruthenium]", "r²SCAN+rVV10": -0.73, "rev-vdW-DF2": -0.61, "optB88-vdW": -0.86}, {"member": "Ru(tmm)(CO)₃ [tricarbonyl(trimethylenemethane)ruthenium]", "r²SCAN+rVV10": -0.48, "rev-vdW-DF2": -0.37, "optB88-vdW": -0.61}, {"member": "RuO₄ [ruthenium tetroxide]", "r²SCAN+rVV10": -3.42, "rev-vdW-DF2": -2.38, "optB88-vdW": -2.62}]}, {"quantity": "the energy of the fastest reaction's top on the full layer, from the reactants, in eV", "methods_and_checks": ["Plane-wave PAW DFT on slabs in the DFT code. Learned potentials proposed the structures, r²SCAN+rVV10 converged them, and any other method is a single point on those. Energies have no zero-point terms. Each member has the fastest of its searched reactions, by transition-state theory at 250 °C and 10 Pa, so the sort can change along the series. A product can fall back until its by-product leaves, or until a further step uses it up, which is assumed to take a second. An H atom that splits off an arriving molecule on a metal is assumed not to return. The layer is one packing in a small periodic cell, on an ideal slab, and a missing molecule repeats in every cell. A real layer has a range of gaps, and boundaries and dirt, and can spread aside to make room. A co-reactant can also change it, as by hydrolysing a silane's remaining ligands. So these numbers don't say whether a real film grows. No barrier in a layer has been checked against a measurement. Forty cases on layers were searched again, from another seed and with twice the effort. In r²SCAN+rVV10, 76 bound states moved by 0.06 eV on average (5% of the binding), and three were lower by 0.2 to 0.9 eV. 126 reactions' tops moved by 0.15 eV (13% of their mean distance from the gas's level): 12 were lower by 0.2 to 1.3 eV, and 14 higher by 0.2 to 1.0. So the fastest rate at 250 °C moved over a hundredfold on 17 of 75 faces. Both searches share their potentials and their rules for sites, and can miss the same path. These are calculated steps on ideal slabs, and no forecast of whether or where a film grows, even where the methods agree. A rule that we built on such steps called 22 of 50 published cases of selective deposition rightly (44%), where always saying “no selectivity” gets 25."], "members": [{"member": "Hf(NMe₂)₄ [tetrakis(dimethylamido)hafnium]", "note": "Hf(NMe₂)₄ → C₈H₂₃HfN₄* + H*, by C–H scission. Its product has a HfC₈H₂₃N₄ with no bond to the face or the layer. Whether that would stay wasn't calculated. The single point of the reaction's top lies 0.07 eV below the run that made its structure, so the two are probably in different electronic states. Somewhere on its path inhibitors have moved across the face, with no barrier calculated for that.", "r²SCAN+rVV10": 1.04, "rev-vdW-DF2": 1.38, "optB88-vdW": 1.06}, {"member": "HfCp(NMe₂)₃ [(cyclopentadienyl)tris(dimethylamido)hafnium]", "note": "HfCp(NMe₂)₃ → C₁₁H₂₂HfN₃* + H*, by C–H scission. Its product has a HfC₁₁H₂₂N₃ with no bond to the face or the layer. Whether that would stay wasn't calculated. Somewhere on its path inhibitors have moved across the face, with no barrier calculated for that.", "r²SCAN+rVV10": 0.99, "rev-vdW-DF2": 1.29, "optB88-vdW": 0.99}, {"member": "Ru(EtCp)₂ [bis(ethylcyclopentadienyl)ruthenium]", "note": "Ru(EtCp)₂ → C₁₄H₁₇Ru* + H*, by C–H scission. Somewhere on its path inhibitors have moved across the face, with no barrier calculated for that.", "r²SCAN+rVV10": 1.74, "rev-vdW-DF2": 2.04, "optB88-vdW": 1.86}, {"member": "Ru(tmm)(CO)₃ [tricarbonyl(trimethylenemethane)ruthenium]", "note": "Ru(tmm)(CO)₃ → Ru(tmm)(CO)₂* + CO*.", "r²SCAN+rVV10": 1.29, "rev-vdW-DF2": 1.39, "optB88-vdW": 1.07}, {"member": "RuO₄ [ruthenium tetroxide]", "note": "RuO₄ → RuO₃* + O*. Somewhere on its path inhibitors have moved across the face, with no barrier calculated for that.", "r²SCAN+rVV10": -2.55, "rev-vdW-DF2": -1.52, "optB88-vdW": -1.7}]}, {"quantity": "the whole precursor's adsorption energy on the layer with one molecule missing, in eV", "methods_and_checks": ["Plane-wave PAW DFT on slabs in the DFT code. Learned potentials proposed the structures, r²SCAN+rVV10 converged them, and any other method is a single point on those. Energies have no zero-point terms. Each member has the fastest of its searched reactions, by transition-state theory at 250 °C and 10 Pa, so the sort can change along the series. A product can fall back until its by-product leaves, or until a further step uses it up, which is assumed to take a second. An H atom that splits off an arriving molecule on a metal is assumed not to return. The layer is one packing in a small periodic cell, on an ideal slab, and a missing molecule repeats in every cell. A real layer has a range of gaps, and boundaries and dirt, and can spread aside to make room. A co-reactant can also change it, as by hydrolysing a silane's remaining ligands. So these numbers don't say whether a real film grows. No barrier in a layer has been checked against a measurement. Forty cases on layers were searched again, from another seed and with twice the effort. In r²SCAN+rVV10, 76 bound states moved by 0.06 eV on average (5% of the binding), and three were lower by 0.2 to 0.9 eV. 126 reactions' tops moved by 0.15 eV (13% of their mean distance from the gas's level): 12 were lower by 0.2 to 1.3 eV, and 14 higher by 0.2 to 1.0. So the fastest rate at 250 °C moved over a hundredfold on 17 of 75 faces. Both searches share their potentials and their rules for sites, and can miss the same path. These are calculated steps on ideal slabs, and no forecast of whether or where a film grows, even where the methods agree. A rule that we built on such steps called 22 of 50 published cases of selective deposition rightly (44%), where always saying “no selectivity” gets 25."], "members": [{"member": "Hf(NMe₂)₄ [tetrakis(dimethylamido)hafnium]", "r²SCAN+rVV10": -1.08, "rev-vdW-DF2": -0.84, "optB88-vdW": -1.21}, {"member": "HfCp(NMe₂)₃ [(cyclopentadienyl)tris(dimethylamido)hafnium]", "r²SCAN+rVV10": -0.99, "rev-vdW-DF2": -0.77, "optB88-vdW": -1.12}, {"member": "Ru(EtCp)₂ [bis(ethylcyclopentadienyl)ruthenium]", "r²SCAN+rVV10": -0.88, "rev-vdW-DF2": -0.73, "optB88-vdW": -1.03}, {"member": "Ru(tmm)(CO)₃ [tricarbonyl(trimethylenemethane)ruthenium]", "r²SCAN+rVV10": -0.58, "rev-vdW-DF2": -0.42, "optB88-vdW": -0.68}, {"member": "RuO₄ [ruthenium tetroxide]", "r²SCAN+rVV10": -4.15, "rev-vdW-DF2": -2.98, "optB88-vdW": -3.14}]}, {"quantity": "the energy of the fastest reaction's top on the layer with one molecule missing, from the reactants, in eV", "methods_and_checks": ["Plane-wave PAW DFT on slabs in the DFT code. Learned potentials proposed the structures, r²SCAN+rVV10 converged them, and any other method is a single point on those. Energies have no zero-point terms. Each member has the fastest of its searched reactions, by transition-state theory at 250 °C and 10 Pa, so the sort can change along the series. A product can fall back until its by-product leaves, or until a further step uses it up, which is assumed to take a second. An H atom that splits off an arriving molecule on a metal is assumed not to return. The layer is one packing in a small periodic cell, on an ideal slab, and a missing molecule repeats in every cell. A real layer has a range of gaps, and boundaries and dirt, and can spread aside to make room. A co-reactant can also change it, as by hydrolysing a silane's remaining ligands. So these numbers don't say whether a real film grows. No barrier in a layer has been checked against a measurement. Forty cases on layers were searched again, from another seed and with twice the effort. In r²SCAN+rVV10, 76 bound states moved by 0.06 eV on average (5% of the binding), and three were lower by 0.2 to 0.9 eV. 126 reactions' tops moved by 0.15 eV (13% of their mean distance from the gas's level): 12 were lower by 0.2 to 1.3 eV, and 14 higher by 0.2 to 1.0. So the fastest rate at 250 °C moved over a hundredfold on 17 of 75 faces. Both searches share their potentials and their rules for sites, and can miss the same path. These are calculated steps on ideal slabs, and no forecast of whether or where a film grows, even where the methods agree. A rule that we built on such steps called 22 of 50 published cases of selective deposition rightly (44%), where always saying “no selectivity” gets 25."], "members": [{"member": "Hf(NMe₂)₄ [tetrakis(dimethylamido)hafnium]", "note": "Hf(NMe₂)₄ → C₈H₂₃HfN₄* + H*, by C–H scission. Its top is a constrained structure, and no saddle. Its product has a HfC₈H₂₃N₄ with no bond to the face or the layer. Whether that would stay wasn't calculated. The single point of the reaction's top lies 0.08 eV below the run that made its structure, so the two are probably in different electronic states. Somewhere on its path inhibitors have moved across the face, with no barrier calculated for that.", "r²SCAN+rVV10": 0.42, "rev-vdW-DF2": 0.81, "optB88-vdW": 0.49}, {"member": "HfCp(NMe₂)₃ [(cyclopentadienyl)tris(dimethylamido)hafnium]", "note": "HfCp(NMe₂)₃ → C₁₁H₂₂HfN₃* + H*, by C–H scission. Its product has a HfC₁₁H₂₂N₃ with no bond to the face or the layer. Whether that would stay wasn't calculated. Somewhere on its path inhibitors have moved across the face, with no barrier calculated for that.", "r²SCAN+rVV10": 0.68, "rev-vdW-DF2": 1.02, "optB88-vdW": 0.74}, {"member": "Ru(EtCp)₂ [bis(ethylcyclopentadienyl)ruthenium]", "note": "Ru(EtCp)₂ → C₁₄H₁₇Ru* + H*, by C–H scission.", "r²SCAN+rVV10": 0.83, "rev-vdW-DF2": 1.1, "optB88-vdW": 0.9}, {"member": "Ru(tmm)(CO)₃ [tricarbonyl(trimethylenemethane)ruthenium]", "note": "Ru(tmm)(CO)₃ → Ru(tmm)(CO)₂* + CO*. Somewhere on its path inhibitors have moved across the face, with no barrier calculated for that.", "r²SCAN+rVV10": 0.12, "rev-vdW-DF2": 0.91, "optB88-vdW": 0.87}, {"member": "RuO₄ [ruthenium tetroxide]", "note": "RuO₄ → RuO₃* + O*. Somewhere on its path inhibitors have moved across the face, with no barrier calculated for that.", "r²SCAN+rVV10": -3.46, "rev-vdW-DF2": -2.35, "optB88-vdW": -2.51}]}]}